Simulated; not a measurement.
{"formula": "AgIr4S8", "space_group": "C2/m", "property": "plasma frequency and Fermi velocity", "method": {"name": "r²SCAN", "program": "The DFT code and BoltzTraP2 26.3.1", "known_error": "In our tests on 28 metals, its plasma frequencies missed the measured ones by 13% in the median and were mostly too high, most of all in the magnets Fe and FeSn, at 1.7 and 2.6 times the measured."}, "notes": ["BoltzTraP2 interpolated the bands from 1840 irreducible k-points. The sums over the Fermi surface are at 300 K, without spin–orbit coupling. The plasma frequency is Drude's, unscreened. All electrons are taken to have one mean free path λ, which isn't calculated. Correlations that make electrons heavier are left out."], "structure": {"cell": {"a": 15.057, "b": 3.568, "c": 10.179, "beta": 123.33}, "sites": [["Ag", "2a", 0, 0, 0], ["Ir", "4i", 0.1321, 0, 0.4539], ["Ir", "4i", 0.3476, 0, 0.1751], ["S", "4i", 0.0355, 0, 0.7888], ["S", "4i", 0.274, 0, 0.9004], ["S", "4i", 0.3178, 0, 0.6474], ["S", "4i", 0.4072, 0, 0.437]], "relaxed_in": "r²SCAN", "starting_structure": "a guess, made by putting other elements into another crystal's structure, and relaxing or resizing it with learned potentials"}, "values": {"plasma_frequency_eV": 1.81, "rms_fermi_velocity_1e5_m_per_s": 2.56, "resistivity_times_mean_free_path_1e-16_ohm_m2": 41.5, "lowest_plasma_frequency_eV": 0.91, "highest_plasma_frequency_eV": 2.4, "resistivity_times_mean_free_path_along_best_axis_1e-16_ohm_m2": 25.4, "resistivity_times_mean_free_path_along_worst_axis_1e-16_ohm_m2": 122}, "ground_state": {"method": "r²SCAN", "program": "dft", "energy_above_hull_meV_per_atom": 0, "magnetic_order": "none"}, "notes_on_the_results": {"notes": ["The plasma frequency is 2.40 eV along b, 1.79 at 15° from c and 0.91 at 15° from the normal to the bc plane, with a root mean square of 1.81. On their own k-mesh, these sums have 0.34 states per eV and atom at the Fermi level.", "The resistivity times λ is 25.4 × 10⁻¹⁶ Ω m² along b, 40.4 at 16° from c and 122 at 16° from the normal to the bc plane, with a harmonic mean of 41.5.", "The remaining notes are on the crystal's structure and ground state.", "The ground state's Fermi level lies about 0.4 eV below a gap of about 0.8 eV, with 1 hole between them for every 13 atoms."]}, "run_times": {"this_property": ["r²SCAN single point with band energies, 3 runs (13 atoms, 225 k-points): from 11 s (bands at 104 k-points) to 20 s (bands at 320 k-points) on 16 vCPUs (AMD EPYC), summing to 49 s.", "BoltzTraP2, band interpolation and Boltzmann transport, 4 runs (13 atoms, 3 bands): from 3 s (104 irreducible k-points) to 18 s (1,840 irreducible k-points) on 4 vCPUs (AMD EPYC), summing to 29 s.", "r²SCAN single point with band energies, 5 runs (13 atoms, 225 k-points): from 13 s (bands at 320 k-points) to 29 s (bands at 920 k-points) on 16 vCPUs (AMD EPYC), summing to 1.7 min.", "Together these used 42 vCPU-minutes."]}}